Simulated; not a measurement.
{"material": "P4/nmm LaOF(101) on C2/m AlNbO₄(001)", "family": "junctions of semiconductors and insulators", "design": {"substrate": "AlNbO4", "film": "LaOF", "fit": 1}, "method": "One abrupt interface between two stoichiometric slabs in vacuum, at 0 K, with the film strained to the substrate. Indices are on the axes of each space group's standard setting. Each crystal was relaxed beforehand in r²SCAN+rVV10 in VASP. The learned potential PET-MAD ranked its faces and endings, and with D3 chose the arrangement, and but for magnetic metals and some other magnets set the film's thinning and inner displacements and each slab's far face, which DFT holds as they are. r²SCAN+rVV10 in our DFT code (PAW, 480 eV, dipole correction) relaxed up to 6 Å on each side of the interface, and the same atoms of each slab alone, for up to three pairs of endings. The values are those of the pair with the highest work of separation less the cost of its two cuts, which is the potential's less what the bare slabs gain in DFT. Band edges are those of the unstrained bulk crystals in HSE06, plus any spin–orbit shift from r²SCAN in VASP, lined up by the atoms' potentials in each slab's middle, and followed to the interface along any field there.", "check_against_measurements": {"summary": "The valence offsets were compared with published measurements on 103 pairs, whatever face was measured, and the conduction offsets on 40, many of them derived from measured gaps. They were 0.91 and 0.93 eV off (root mean square). Half of the valence offsets were within 0.38 eV, but 19 missed by over 1 eV, and the worst by 3.9 eV. Sorted afterwards, those with a face that is said to be made neutral by a partly filled plane, or with a warning of a field, did no better than predicting no change, and those with a gap of over 6 eV were about 1.2 eV off. The work and the dipole are unchecked. About a fifth of the library was added after this comparison: most of its magnets, ordered alloys and semimetals, every crystal of over 24 atoms, and those with Pr, Nd or a noble gas.", "properties": {"valence offset": {"bar": "missed, with a mean error in a change of 0.92 eV, against a bar of 0.35 and 1.76 for predicting no change", "least_change_taken_as_resolved": "0.95 eV"}, "conduction offset": {"bar": "missed, with a mean error in a change of 0.70 eV, against a bar of 0.35 and 1.42 for predicting no change", "least_change_taken_as_resolved": "0.95 eV"}}}, "known_limit": "Our DFT code often warns that a k-mesh, which is shifted off Γ, lacks the crystal's symmetry. For 107 bulk crystals with that warning, the HSE06 gaps were within 0.1 eV of VASP's. Its effect on the slabs is untested.", "warnings": ["Nothing tests how far the two crystals would react in time, or whether this interface could be grown. Other faces, endings or oxygen contents can give very different values."], "caution": "Some of these results are doubtful; see the notes after them.", "substrate": {"formula": "AlNbO4", "space_group": "C2/m", "lattice_lengths_A": [12.107, 3.755, 6.469], "face": "(001)", "cells_in_the_ending": 1, "outer_planes_before_relaxing": "AlO₂, NbO at 0.5 Å, O at 2.1 Å, O at 2.4 Å", "on_the_relaxed_bare_face": "each element's outermost atom lies at a depth of 0.0 Å for O, 0.4 Å for Al and 0.6 Å for Nb", "hse06_gap_eV": 5.12, "r2scan_rvv10_gap_without_spin_orbit_coupling_eV": 4.04, "spin_orbit_coupling_included": true, "bare_ionisation_energy_eV": 8.36, "bare_electron_affinity_eV": 3.25}, "film": {"formula": "LaOF", "space_group": "P4/nmm", "lattice_lengths_A": [4.059, 4.059, 5.797], "face": "(101)", "cells_in_the_ending": 1, "outer_planes_before_relaxing": "OF, La₂ at 0.8 Å, OF at 1.7 Å", "on_the_relaxed_bare_face": "each element's outermost atom lies at a depth of 0.0 Å for F, 0.0 Å for O and 0.6 Å for La", "note": "The lattice lengths are the unstrained crystal's, and the bare levels the strained film's.", "hse06_gap_eV": 6.39, "r2scan_rvv10_gap_without_spin_orbit_coupling_eV": 5.02, "spin_orbit_coupling_included": true, "bare_ionisation_energy_eV": 6.55, "bare_electron_affinity_eV": 0.16}, "fit": "3 cells of LaOF(101) on 4 of AlNbO₄(001), with [11-1] along [130], in 90.9 Å² and 252 atoms; the film is strained by +4.3% and +1.1% in the plane and −2.4% along its normal", "values": {"valence_offset_eV": 1.11, "conduction_offset_eV": 2.39, "work_of_separation_J_per_m2": 0.97, "shortest_distance_across_A": 1.8, "interface_dipole_eV": -0.7, "alignment": "staggered (type II), with the lower conduction edge in AlNbO₄ and the higher valence edge in LaOF"}, "standard_errors": {}, "definitions": {"valence_offset_eV": "The film's valence edge less the substrate's.", "conduction_offset_eV": "The film's conduction edge less the substrate's.", "work_of_separation_J_per_m2": "The energy to part the interface into two relaxed slabs, with the film still strained.", "shortest_distance_across_A": "The shortest distance between an atom of the substrate and one of the film.", "interface_dipole_eV": "How far joining raises the film's levels against the substrate's, from where a common vacuum level puts them."}, "search": ["the learned potential PET-MAD, with D3's dispersion, relaxed 32 placings, and has a work of separation of 0.98 J/m² for this one", "AlNbO₄ ends, before relaxing and in one cell of its face, in AlO₂, NbO at 0.5 Å, O at 2.1 Å, O at 2.4 Å", "LaOF ends, before relaxing and in one cell of its face, in OF, La₂ at 0.8 Å, OF at 1.7 Å"], "other_endings": [], "bonding": "shortest distance across 1.80 Å (F–Al, the film's atom first); contacts within 1.17 times their covalent radii and 0.7 Å of both atoms' shortest: F–Al 1.1 per nm² at 1.80 Å, O–Al 1.1 per nm² at 1.85 Å, O–Nb 1.1 per nm² at 2.06 Å, F–Nb 1.1 per nm² at 2.37 Å, La–O 6.6 per nm² at 2.69–3.00 Å, La–Nb 1.1 per nm² at 3.60 Å", "structure": {"cell_A": [[-5.632, 6.054, 0.0], [-9.387, -6.054, 0.0], [0.0, 0.0, 50.4]], "symbols": "O O Al O Nb O O Nb O Al O O O O Al O Nb O O Nb O Al O O O O Al O Nb O O Nb O Al O O O O Al O Nb O O Nb O Al O O O O Al O Nb O O Nb O Al O O O O Al O Nb O O Nb O Al O O O O Al O Nb O O Nb O Al O O O O Al O Nb O O Nb O Al O O O O Al O Nb O O Nb O Al O O O O Al O Nb O O Nb O Al O O O O Al O Nb O O Nb O Al O O O O Al O Nb O O Nb O Al O O O F La La O F O F La La O F O F La La O F O F La La O F O F La La O F O F La La O F O F La La O F O F La La O F O F La La O F O F La La O F O F La La O F O F La La O F O F La La O F O F La La O F O F La La O F O F La La O F O F La La O F O F La La O F", "substrate_atoms": 144, "positions_from_the_learned_potential_A": [[-9.39, 2.04, 6.99], [-5.63, -1.78, 7.12], [-3.75, -2.21, 7.37], [-3.75, -0.22, 7.25], [-9.39, 0.3, 7.64], [-3.76, -2.32, 9.16], [-9.39, 0.44, 9.43], [-3.76, -2.17, 10.94], [-5.63, -1.65, 11.14], [-9.39, 0.29, 11.28], [-3.75, -0.05, 11.5], [-9.39, 2.11, 11.53], [-3.75, -2.0, 13.23], [-9.39, 0.17, 13.26], [-3.75, -0.18, 13.47], [-11.26, 1.76, 13.64], [-9.39, 2.28, 13.84], [-3.75, -0.33, 15.29], [-9.39, 2.42, 15.63], [-3.75, -0.19, 17.08], [-9.39, 0.33, 17.29], [-9.39, 2.27, 17.46], [-11.26, 1.92, 17.67], [-3.75, -1.96, 17.7], [-3.77, -0.02, 19.31], [-9.4, 2.15, 19.41], [-11.26, 1.81, 19.74], [-5.65, -2.28, 19.8], [-3.76, -1.79, 19.87], [-11.13, 1.82, 21.61], [-3.73, -1.47, 21.63], [-11.21, 1.88, 23.45], [-9.2, 2.65, 23.57], [-4.03, -1.68, 23.31], [-5.71, -1.86, 23.77], [-11.44, 0.07, 23.81], [-5.63, 2.04, 6.99], [-7.51, 4.27, 7.12], [-5.63, 3.84, 7.37], [-5.63, 5.83, 7.25], [-5.63, 0.3, 7.64], [-5.63, 3.74, 9.16], [-5.63, 0.44, 9.43], [-5.64, 3.88, 10.94], [-7.51, 4.41, 11.14], [-5.63, 0.29, 11.28], [-5.63, 6.0, 11.5], [-5.63, 2.11, 11.53], [-5.63, 4.05, 13.23], [-5.63, 0.17, 13.26], [-5.63, 5.88, 13.47], [-7.51, 1.76, 13.64], [-5.63, 2.28, 13.84], [-5.63, 5.72, 15.29], [-5.63, 2.42, 15.63], [-5.63, 5.86, 17.08], [-5.63, 0.33, 17.29], [-5.63, 2.27, 17.46], [-7.51, 1.92, 17.67], [-5.63, 4.1, 17.7], [-5.63, 6.03, 19.43], [-5.62, 2.14, 19.41], [-7.51, 1.8, 19.61], [-7.51, 3.75, 19.71], [-5.65, 4.24, 19.93], [-7.48, 1.71, 21.44], [-5.75, 4.24, 21.74], [-7.35, 1.79, 23.22], [-5.45, 1.23, 23.43], [-5.44, 4.29, 23.44], [-6.71, 3.36, 24.26], [-7.89, 0.21, 24.04], [-11.27, -4.01, 6.99], [-13.14, -1.78, 7.12], [-11.26, -2.21, 7.37], [-11.26, -0.22, 7.25], [-1.88, 0.3, 7.64], [-11.27, -2.32, 9.16], [-1.88, 0.44, 9.43], [-11.27, -2.17, 10.94], [-13.14, -1.65, 11.14], [-1.88, 0.29, 11.28], [-11.26, -0.05, 11.5], [-11.27, -3.94, 11.53], [-11.26, -2.0, 13.23], [-1.88, 0.17, 13.26], [-11.26, -0.18, 13.47], [-3.75, 1.76, 13.64], [-11.26, -3.77, 13.84], [-11.26, -0.33, 15.29], [-11.26, -3.63, 15.63], [-11.26, -0.19, 17.08], [-1.88, 0.33, 17.29], [-11.26, -3.78, 17.46], [-3.75, 1.92, 17.67], [-11.26, -1.96, 17.7], [-11.28, -0.02, 19.53], [-11.25, -3.89, 19.41], [-3.73, 1.8, 19.58], [-3.77, 3.73, 19.8], [-11.28, -1.8, 20.1], [-3.54, 1.52, 21.38], [-11.39, -1.8, 21.9], [-3.62, 1.44, 23.15], [-11.23, -4.02, 23.88], [-11.39, -1.83, 23.78], [-3.91, 3.43, 23.72], [-3.17, -0.29, 23.92], [-7.51, -4.01, 6.99], [-9.39, -1.78, 7.12], [-7.51, -2.21, 7.37], [-7.51, -0.22, 7.25], [-13.14, 0.3, 7.64], [-7.51, -2.32, 9.16], [-13.14, 0.44, 9.43], [-7.51, -2.17, 10.94], [-9.39, -1.65, 11.14], [-13.14, 0.29, 11.28], [-7.51, -0.05, 11.5], [-7.51, -3.94, 11.53], [-7.51, -2.0, 13.23], [-13.14, 0.17, 13.26], [-7.51, -0.18, 13.47], [-9.39, -4.3, 13.64], [-7.51, -3.77, 13.84], [-7.51, -0.33, 15.29], [-7.51, -3.63, 15.63], [-7.51, -0.19, 17.08], [-13.14, 0.33, 17.29], [-7.51, -3.78, 17.46], [-9.39, -4.13, 17.67], [-7.51, -1.96, 17.7], [-7.52, -0.02, 19.4], [-7.52, -3.89, 19.49], [-9.39, -4.24, 19.67], [-9.4, -2.31, 19.85], [-7.53, -1.77, 20.04], [-9.44, -4.39, 21.57], [-7.6, -1.52, 21.83], [-9.35, -4.3, 23.36], [-7.48, -3.69, 23.59], [-7.68, -1.66, 23.64], [-9.52, -2.23, 23.83], [-14.81, -0.08, 23.88], [-4.55, 2.63, 43.35], [-1.79, -0.39, 43.41], [-12.38, -1.68, 42.73], [-6.64, 3.27, 42.56], [-5.07, 4.99, 41.83], [-3.5, -2.08, 41.78], [-6.77, 3.31, 40.21], [-12.14, -1.73, 40.24], [-5.2, 5.04, 39.5], [-8.9, 3.94, 39.31], [-1.69, -0.38, 38.62], [-4.48, 2.63, 38.61], [-3.41, -2.07, 36.94], [-5.0, 4.99, 36.95], [-1.83, -0.36, 36.25], [-4.28, 2.6, 36.06], [-12.09, -1.74, 35.37], [-6.74, 3.3, 35.37], [-4.42, 2.62, 33.7], [-1.63, -0.4, 33.71], [-12.23, -1.71, 33.01], [-6.54, 3.26, 32.81], [-4.97, 4.98, 32.13], [-3.37, -2.09, 32.12], [-6.68, 3.29, 30.46], [-12.03, -1.75, 30.46], [-5.12, 5.02, 29.74], [-8.78, 3.93, 29.53], [-1.6, -0.4, 28.78], [-4.28, 2.69, 28.92], [-8.93, 3.88, 27.05], [-4.94, 5.01, 27.09], [-1.91, -0.25, 26.41], [-4.14, 2.68, 26.44], [-11.77, -1.77, 25.59], [-6.39, 2.35, 27.29], [-5.8, -1.41, 43.35], [-8.67, 1.63, 43.41], [-4.25, 0.34, 42.73], [-7.9, -0.77, 42.56], [-6.32, 0.95, 41.83], [-10.39, -0.06, 41.78], [-8.02, -0.73, 40.21], [-4.01, 0.29, 40.24], [-6.45, 1.0, 39.5], [-10.15, -0.1, 39.31], [-8.57, 1.64, 38.62], [-5.73, -1.4, 38.61], [-10.29, -0.06, 36.94], [-6.25, 0.96, 36.95], [-8.71, 1.66, 36.25], [-5.53, -1.43, 36.06], [-3.95, 0.28, 35.37], [-7.99, -0.74, 35.37], [-5.67, -1.41, 33.7], [-8.52, 1.62, 33.71], [-4.09, 0.31, 33.01], [-7.79, -0.77, 32.81], [-6.22, 0.95, 32.13], [-10.26, -0.07, 32.12], [-7.93, -0.75, 30.46], [-3.9, 0.27, 30.46], [-6.41, 0.99, 29.65], [-10.07, -0.11, 29.59], [-8.58, 1.66, 28.93], [-5.5, -1.47, 28.96], [-10.21, -0.04, 27.23], [-7.22, -0.2, 27.47], [-8.65, 1.6, 26.54], [-5.47, -1.52, 26.42], [-4.16, 0.43, 26.39], [-7.67, -1.82, 25.44], [-12.68, 0.61, 43.35], [-9.92, -2.41, 43.41], [-11.13, 2.36, 42.73], [-9.15, -4.8, 42.56], [-7.57, -3.08, 41.83], [-2.25, 1.96, 41.78], [-9.27, -4.77, 40.21], [-10.89, 2.31, 40.24], [-7.71, -3.04, 39.5], [-2.02, 1.92, 39.31], [-9.83, -2.4, 38.62], [-12.61, 0.62, 38.61], [-2.15, 1.96, 36.94], [-7.5, -3.08, 36.95], [-9.96, -2.37, 36.25], [-12.41, 0.58, 36.06], [-10.84, 2.3, 35.37], [-9.25, -4.77, 35.37], [-12.55, 0.61, 33.7], [-9.77, -2.41, 33.71], [-10.98, 2.33, 33.01], [-9.05, -4.81, 32.81], [-7.47, -3.09, 32.13], [-2.12, 1.94, 32.12], [-9.19, -4.78, 30.46], [-10.78, 2.29, 30.46], [-7.58, -3.04, 29.79], [-1.92, 1.9, 29.58], [-9.72, -2.42, 28.95], [-12.55, 0.45, 28.85], [-2.03, 2.0, 27.24], [-7.18, -3.28, 27.44], [-9.76, -2.38, 26.62], [-12.34, 0.47, 26.32], [-10.9, 2.11, 25.51], [-9.05, -4.52, 25.76]], "relaxed_positions_A": [[-9.39, 2.04, 6.99], [-5.63, -1.78, 7.12], [-3.75, -2.21, 7.37], [-3.75, -0.22, 7.25], [-9.39, 0.3, 7.64], [-3.76, -2.32, 9.16], [-9.39, 0.44, 9.43], [-3.76, -2.17, 10.94], [-5.63, -1.65, 11.14], [-9.39, 0.29, 11.28], [-3.75, -0.05, 11.5], [-9.39, 2.11, 11.53], [-3.75, -2.0, 13.23], [-9.39, 0.17, 13.26], [-3.75, -0.18, 13.47], [-11.26, 1.76, 13.64], [-9.39, 2.28, 13.84], [-3.75, -0.33, 15.29], [-9.39, 2.42, 15.63], [-3.75, -0.19, 17.08], [-9.39, 0.33, 17.29], [-9.39, 2.27, 17.46], [-11.26, 1.92, 17.67], [-3.75, -1.96, 17.7], [-3.76, -0.02, 19.3], [-9.39, 2.15, 19.41], [-11.26, 1.8, 19.77], [-5.65, -2.3, 19.8], [-3.77, -1.79, 19.88], [-11.13, 1.81, 21.61], [-3.75, -1.48, 21.64], [-11.21, 1.87, 23.47], [-9.21, 2.64, 23.57], [-4.04, -1.69, 23.33], [-5.72, -1.86, 23.78], [-11.47, 0.06, 23.81], [-5.63, 2.04, 6.99], [-7.51, 4.27, 7.12], [-5.63, 3.84, 7.37], [-5.63, 5.83, 7.25], [-5.63, 0.3, 7.64], [-5.63, 3.74, 9.16], [-5.63, 0.44, 9.43], [-5.64, 3.88, 10.94], [-7.51, 4.41, 11.14], [-5.63, 0.29, 11.28], [-5.63, 6.0, 11.5], [-5.63, 2.11, 11.53], [-5.63, 4.05, 13.23], [-5.63, 0.17, 13.26], [-5.63, 5.88, 13.47], [-7.51, 1.76, 13.64], [-5.63, 2.28, 13.84], [-5.63, 5.72, 15.29], [-5.63, 2.42, 15.63], [-5.63, 5.86, 17.08], [-5.63, 0.33, 17.29], [-5.63, 2.27, 17.46], [-7.51, 1.92, 17.67], [-5.63, 4.1, 17.7], [-5.63, 6.03, 19.41], [-5.62, 2.14, 19.41], [-7.51, 1.8, 19.63], [-7.51, 3.74, 19.72], [-5.64, 4.24, 19.94], [-7.49, 1.7, 21.44], [-5.73, 4.26, 21.74], [-7.36, 1.78, 23.23], [-5.46, 1.23, 23.41], [-5.44, 4.29, 23.46], [-6.73, 3.36, 24.24], [-7.91, 0.21, 24.03], [-11.27, -4.01, 6.99], [-13.14, -1.78, 7.12], [-11.26, -2.21, 7.37], [-11.26, -0.22, 7.25], [-1.88, 0.3, 7.64], [-11.27, -2.32, 9.16], [-1.88, 0.44, 9.43], [-11.27, -2.17, 10.94], [-13.14, -1.65, 11.14], [-1.88, 0.29, 11.28], [-11.26, -0.05, 11.5], [-11.27, -3.94, 11.53], [-11.26, -2.0, 13.23], [-1.88, 0.17, 13.26], [-11.26, -0.18, 13.47], [-3.75, 1.76, 13.64], [-11.26, -3.77, 13.84], [-11.26, -0.33, 15.29], [-11.26, -3.63, 15.63], [-11.26, -0.19, 17.08], [-1.88, 0.33, 17.29], [-11.26, -3.78, 17.46], [-3.75, 1.92, 17.67], [-11.26, -1.96, 17.7], [-11.28, -0.03, 19.5], [-11.25, -3.9, 19.41], [-3.73, 1.8, 19.6], [-3.77, 3.72, 19.8], [-11.28, -1.8, 20.1], [-3.55, 1.52, 21.39], [-11.39, -1.8, 21.89], [-3.62, 1.43, 23.16], [-11.23, -3.99, 23.86], [-11.39, -1.86, 23.79], [-3.91, 3.42, 23.73], [-3.15, -0.3, 23.91], [-7.51, -4.01, 6.99], [-9.39, -1.78, 7.12], [-7.51, -2.21, 7.37], [-7.51, -0.22, 7.25], [-13.14, 0.3, 7.64], [-7.51, -2.32, 9.16], [-13.14, 0.44, 9.43], [-7.51, -2.17, 10.94], [-9.39, -1.65, 11.14], [-13.14, 0.29, 11.28], [-7.51, -0.05, 11.5], [-7.51, -3.94, 11.53], [-7.51, -2.0, 13.23], [-13.14, 0.17, 13.26], [-7.51, -0.18, 13.47], [-9.39, -4.3, 13.64], [-7.51, -3.77, 13.84], [-7.51, -0.33, 15.29], [-7.51, -3.63, 15.63], [-7.51, -0.19, 17.08], [-13.14, 0.33, 17.29], [-7.51, -3.78, 17.46], [-9.39, -4.13, 17.67], [-7.51, -1.96, 17.7], [-7.52, -0.03, 19.38], [-7.52, -3.89, 19.48], [-9.39, -4.25, 19.7], [-9.4, -2.31, 19.86], [-7.53, -1.77, 20.05], [-9.43, -4.4, 21.57], [-7.59, -1.53, 21.82], [-9.35, -4.31, 23.37], [-7.48, -3.67, 23.57], [-7.67, -1.67, 23.66], [-9.52, -2.23, 23.82], [-14.83, -0.08, 23.89], [-4.55, 2.62, 43.36], [-1.79, -0.4, 43.42], [-12.38, -1.68, 42.75], [-6.65, 3.26, 42.57], [-5.07, 4.99, 41.85], [-3.5, -2.08, 41.8], [-6.77, 3.3, 40.22], [-12.15, -1.73, 40.26], [-5.2, 5.03, 39.52], [-8.9, 3.93, 39.33], [-1.69, -0.39, 38.63], [-4.48, 2.63, 38.63], [-3.41, -2.08, 36.96], [-5.0, 4.99, 36.97], [-1.83, -0.36, 36.27], [-4.28, 2.6, 36.07], [-12.09, -1.74, 35.39], [-6.74, 3.29, 35.38], [-4.42, 2.62, 33.72], [-1.63, -0.4, 33.72], [-12.23, -1.72, 33.02], [-6.55, 3.26, 32.83], [-4.97, 4.98, 32.14], [-3.38, -2.1, 32.14], [-6.69, 3.28, 30.47], [-12.03, -1.76, 30.48], [-5.12, 5.01, 29.77], [-8.79, 3.93, 29.57], [-1.61, -0.41, 28.8], [-4.27, 2.69, 28.93], [-8.94, 3.88, 27.07], [-4.93, 5.02, 27.09], [-1.91, -0.26, 26.46], [-4.13, 2.69, 26.47], [-11.77, -1.77, 25.6], [-6.39, 2.39, 27.28], [-5.8, -1.41, 43.36], [-8.67, 1.62, 43.42], [-4.25, 0.34, 42.75], [-7.9, -0.77, 42.57], [-6.32, 0.95, 41.85], [-10.39, -0.06, 41.8], [-8.02, -0.74, 40.22], [-4.01, 0.29, 40.26], [-6.46, 0.99, 39.52], [-10.15, -0.1, 39.33], [-8.58, 1.63, 38.63], [-5.73, -1.41, 38.63], [-10.29, -0.06, 36.96], [-6.25, 0.95, 36.97], [-8.71, 1.66, 36.27], [-5.53, -1.44, 36.07], [-3.96, 0.28, 35.39], [-8.0, -0.74, 35.38], [-5.67, -1.42, 33.72], [-8.52, 1.62, 33.72], [-4.1, 0.3, 33.02], [-7.8, -0.78, 32.83], [-6.22, 0.94, 32.14], [-10.26, -0.08, 32.14], [-7.94, -0.75, 30.47], [-3.9, 0.26, 30.48], [-6.4, 0.98, 29.71], [-10.08, -0.11, 29.63], [-8.59, 1.66, 28.95], [-5.5, -1.48, 28.96], [-10.21, -0.05, 27.25], [-7.2, -0.19, 27.46], [-8.64, 1.6, 26.59], [-5.48, -1.53, 26.44], [-4.18, 0.44, 26.33], [-7.67, -1.82, 25.45], [-12.68, 0.6, 43.36], [-9.92, -2.41, 43.42], [-11.13, 2.36, 42.75], [-9.15, -4.81, 42.57], [-7.57, -3.09, 41.85], [-2.25, 1.95, 41.8], [-9.28, -4.77, 40.22], [-10.9, 2.3, 40.26], [-7.71, -3.04, 39.52], [-2.02, 1.92, 39.33], [-9.83, -2.4, 38.63], [-12.62, 0.61, 38.63], [-2.16, 1.96, 36.96], [-7.51, -3.08, 36.97], [-9.97, -2.38, 36.27], [-12.42, 0.58, 36.07], [-10.84, 2.29, 35.39], [-9.25, -4.78, 35.38], [-12.56, 0.6, 33.72], [-9.77, -2.42, 33.72], [-10.98, 2.32, 33.02], [-9.05, -4.81, 32.83], [-7.47, -3.1, 32.14], [-2.12, 1.94, 32.14], [-9.19, -4.79, 30.47], [-10.78, 2.28, 30.48], [-7.58, -3.04, 29.82], [-1.92, 1.89, 29.61], [-9.73, -2.42, 28.96], [-12.55, 0.43, 28.86], [-2.03, 1.99, 27.24], [-7.18, -3.3, 27.45], [-9.75, -2.38, 26.64], [-12.33, 0.46, 26.35], [-10.91, 2.11, 25.49], [-9.03, -4.49, 25.71]], "largest_force_eV_per_A": 0.037}, "notes_on_the_results": {"warnings": ["The joined cell has rearranged, moving an atom of F in LaOF by 1.9 Å, and another search could end elsewhere."]}, "run_times": ["structure search with the learned potential PET-MAD and D3 (252 atoms): 914 s on 16 vCPUs (AMD EPYC).", "r²SCAN+rVV10 potentials and edges of a bulk crystal in our DFT code, 2 runs (6 to 12 atoms): 4 to 6 s each on 16 vCPUs (AMD EPYC).", "HSE06 band edges of a bulk crystal in our DFT code, 2 runs (6 to 12 atoms): 8 to 10 s each on 16 vCPUs (AMD EPYC).", "r²SCAN+rVV10 relaxation of a slab in our DFT code, 3 runs (108 to 252 atoms): 79 to 1,093 s each on 16 vCPUs (AMD EPYC, Intel Xeon).", "r²SCAN+rVV10 single point of a slab in our DFT code, 3 runs (108 to 252 atoms): 82 to 440 s each on 16 vCPUs (AMD EPYC, Intel Xeon)."]}